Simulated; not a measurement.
{"reaction": "W(CH3)6 + BH3 → WH(CH3)5 + BH2CH3", "what": "Exchange of ligands in the gas: CH3 on W changes places with H on the B of BH3.", "about": "One reaction of two uncharged molecules in the gas. The first is a precursor for atomic layer or chemical vapour deposition, a fragment of one or the product of its earlier exchanges, and the other a co-reactant, etchant, by-product or radical that it may meet. Such reactions run where doses overlap, and are only analogues of those on a surface. The reaction was listed by rule, so the same pair may react faster in another way, and its molecules may never have been made. Each is taken as a monomer, though some, such as BH3 and many of Al's, dimerise. Formulas show which atoms are joined, and no multiple bonds.", "method": {"program": "PySCF 2.15.1, in Gaussian basis sets with density fitting. Elements beyond Kr have scalar-relativistic core potentials, and lighter ones no relativity.", "search": "The learned potential OrbMol-v2 searched each molecule's shapes, conformers and spins. It sought the path from random guesses with the bonds half made, and by drawing the free molecules together, and followed each saddle down on both sides. Isomers of one complex are taken to interconvert freely.", "structures": "The lowest few forms of each molecule and the lowest path's saddles were relaxed in ωB97X-D3(BJ), in def2-TZVP with def2-SVP on C and H. So were that path's intermediates, and the reactants' complex and the deepest one where the potential binds them by over 34 kJ/mol, in one whole spin. That functional also gave the harmonic vibrations (by finite differences), the dipoles, the Mayer bond orders and the Hirshfeld charges, whose free atoms are spherical, spin-restricted Hartree–Fock ones.", "energies": "Single points on those structures in def2-TZVPD, with no counterpoise correction. ωB97M-V is the main method, and each molecule has the spin that is lowest in it. Open shells are unrestricted, and so is a singlet saddle, pair's complex or molecule with a partly filled d shell, where ωB97X-D3(BJ) finds that lower. Those states were tested for stability only in that functional, from which the others start. The d⁰ molecules of Cr, Ru and Os were tested too, unless a doubt says otherwise, but are taken as open shells only where all four functionals prefer that by 8 kJ/mol or more, since exact exchange favours it. Other singlet molecules are restricted and untested. r²SCAN has no exact exchange, and usually puts barriers too low. Spin–orbit coupling is left out, but for the levels of free O, OH and halogen atoms, which are from separate first-order PBE0 runs in our DFT code.", "CCSD(T)": "On restricted Hartree–Fock orbitals with a frozen core, in def2-TZVPP, plus MP2's change on going to def2-QZVPP. It isn't extrapolated to a complete basis. Transition metals' outer s and p shells, and the d shells of Ga to Br and In to I, are correlated in these valence bases with no counterpoise correction, which overbinds their saddles and complexes (by up to 26 kJ/mol, or 39%, in a few tests in MP2).", "thermal_terms": "Ideal gases at 1 bar, of rigid rotors with unscaled harmonic vibrations, each in one conformer. The entropy of modes under about 100 cm⁻¹ is damped by Grimme's formula. All the methods share these terms.", "rates": "Transition-state theory from the free reactants over each saddle, with Eckart's tunnelling. That is in series with their meeting, as hard spheres 5 Å across, and with the products' parting, by detailed balance with such a meeting (or for a single product, with its falling apart at kT/h). They're forward rates, in the limit of high pressure, with any complex in a steady state. An error of 10 kJ/mol changes one eightfold at 300 °C. The shared entropies' error can be tenfold too, and isn't in the spread."}, "known_errors": ["Against measurements on small molecules, ωB97M-V missed three of our five marks. Its reaction enthalpies are off by 7 kJ/mol on average (8%) in 27 cases with no transition metal, which passed, and by 20 (24%) in 14 with one, which missed. Its 16 rates of abstraction are off threefold on average, which passed. Its 12 other rates are off twentyfold, and their changes between like cases by 106%, which missed. The worst are its only two of transition metals: Ti(NMe2)4 with NH3 is ten million times too slow, for no known reason, and Fe(CO)4 with H2, which changes spin, 20,000 times too fast. Its 20 activation energies are off by 7 kJ/mol (42%), which missed. In that order CCSD(T), which lacks that Ti case, is off by 6%, 16%, elevenfold, eightfold and 21%. Four more cases have no calculated rate. Nearly all the rates are of silanes and germanes, and none is of Mo, W, Ru, Rh or Ir, nor of an exchange between centres, a silylation, an addition to an oxo or a transfer of O.", "In 47 random cases with a rate, most of them small, a separate search from other random starts gave one over ten times higher in 1 (2%), by 300,000 times, and over ten times lower in 2.", "DFT refines only the potential's lowest saddle for a stage, unless that fails. "], "molecules": {"W(CH3)6": {"spin": "singlet", "reacting_bonds": ["W–C 2.13 Å, order 1.09"], "charges_e": ["W +0.64"], "dipole_D": 1.19, "symmetry_number": 3}, "BH3": {"spin": "singlet", "reacting_bonds": ["B–H 1.20 Å, order 0.98"], "charges_e": ["B +0.18"], "dipole_D": 0.0, "symmetry_number": 6}, "WH(CH3)5": {"spin": "singlet", "reacting_bonds": ["W–H 1.68 Å, order 0.91"], "charges_e": ["W +0.58"], "dipole_D": 1.57, "symmetry_number": 1}, "BH2CH3": {"spin": "singlet", "reacting_bonds": ["B–C 1.56 Å, order 1.16"], "charges_e": ["B +0.18"], "dipole_D": 0.71, "symmetry_number": 1}}, "reaction_enthalpy_at_298_K_kJ_mol": {"ωB97M-V": -58.8, "PW6B95-D3(BJ)": -60.3, "PBE0-D3(BJ)": -67.2, "r²SCAN-D4": -63.7, "CCSD(T)": -52.5, "range": "14.7 kJ/mol, 24% of their mean size", "signs": "agree"}, "of_which_zero_point_kJ_mol": 1.4, "reaction_entropy_at_298_K_J_mol_K": 39.2, "ωB97M-V_reaction_free_energy_at_1_bar_kJ_mol": {"100 °C": -73.4, "200 °C": -77.1, "300 °C": -80.6, "400 °C": -84.2}, "paths": [{"whole_spin": "singlet", "tries": 128, "path": "The lowest that one search found. A lower one may exist.", "another_search": "Those tries were in two searches, and the other's path is 0.9 powers of ten slower at 300 °C in ωB97M-V.", "stages": [{"saddle_between": "the reactants' complex and the products' complex, by descents in DFT", "imaginary_mode_cm-1": "60i", "enthalpy_over_the_free_reactants_at_298_K_kJ_mol": {"ωB97M-V": -9.1, "PW6B95-D3(BJ)": -11.8, "PBE0-D3(BJ)": -15.3, "r²SCAN-D4": -14.8, "range": "6.2 kJ/mol, 49% of their mean size", "signs": "agree"}, "of_which_zero_point_kJ_mol": 7.2, "entropy_at_298_K_J_mol_K": -125.2, "parting": ["W–C 2.18 Å, order 1.02", "B–H 1.20 Å, order 0.97"], "forming": ["W–H 3.82 Å, order 0.00", "B–C 2.68 Å, order 0.13"], "charge_on_the_first_reactants_atoms_e": 0.11, "structure_Å": "W 0.00 0.00 0.00; C -0.14 -2.11 -0.25; H -0.41 -2.41 -1.27; H 0.87 -2.50 -0.03; H -0.84 -2.57 0.46; C -1.09 1.38 1.29; H -1.80 2.06 0.81; H -0.36 1.95 1.91; H -1.64 0.77 2.03; C 1.08 -0.09 1.83; H 1.64 0.84 2.01; H 1.81 -0.91 1.70; H 0.47 -0.31 2.72; C 1.81 0.13 -1.11; H 2.34 1.07 -0.92; H 2.45 -0.70 -0.74; H 1.69 0.01 -2.20; C -2.09 -0.28 -0.54; H -2.71 0.62 -0.58; H -2.10 -0.76 -1.54; H -2.53 -0.99 0.17; C -0.38 1.63 -1.38; H -0.32 1.20 -2.39; H 0.42 2.37 -1.28; H -1.35 2.14 -1.27; B 0.08 3.72 1.86; H 0.63 3.68 0.80; H -0.99 4.24 1.96; H 0.68 3.41 2.85"}], "lowest_complexes_found": [{"what": "the products' complex", "enthalpy_over_the_free_reactants_at_298_K_kJ_mol": {"ωB97M-V": -148.5, "PW6B95-D3(BJ)": -156.2, "PBE0-D3(BJ)": -161.5, "r²SCAN-D4": -154.6, "range": "13.0 kJ/mol, 8% of their mean size", "signs": "agree"}, "entropy_at_298_K_J_mol_K": -162.4, "parting": ["W–C 3.74 Å, order 0.00", "B–H 1.32 Å, order 0.49"], "forming": ["W–H 1.89 Å, order 0.43", "B–C 1.59 Å, order 1.19"], "other_bonds_between_the_two": ["W–B 2.50 Å, order 0.50", "W–H 1.89 Å, order 0.43"], "charge_on_the_first_reactants_atoms_e": 0.1}]}], "rates": {"°C": [100, 200, 300, 400], "log10_rate_constant_cm3_per_molecule_and_s": {"ωB97M-V": [-11.8, -12.0, -12.0, -12.1], "PW6B95-D3(BJ)": [-11.4, -11.7, -11.8, -11.9], "PBE0-D3(BJ)": [-10.9, -11.3, -11.5, -11.6], "r²SCAN-D4": [-11.0, -11.3, -11.5, -11.6], "range": [0.9, 0.7, 0.5, 0.5]}, "ωB97M-V_log10_chance_per_collision": [-2.6, -2.8, -2.9, -3.0], "ωB97M-V_limited_at_300_°C_by": "a saddle", "ωB97M-V_tunnelling_factor_at_the_highest_saddle": [1.0, 1.0, 1.0, 1.0]}, "doubts": ["Some of these results are doubtful; see the notes after them."], "notes_on_the_results": {"doubts": ["DFT didn't confirm the potential's lowest saddle for a stage of the singlet path, so the one given is from its next, which was up to 39 kJ/mol higher.", "Its highest saddle lies below the free reactants in electronic energy, where transition-state theory overstates the rate. No barrier was sought on the way into the complex before it."]}, "run_times": ["search over shapes, conformers and spins, with the learned potential OrbMol-v2 (25 atoms): 59 s on 16 vCPUs (Intel Xeon).", "ωB97X-D3(BJ) relaxations and vibrations, and single points in four functionals, in PySCF, 2 runs (22 to 25 atoms): 1,654 to 1,721 s each on 8 vCPUs (AMD EPYC).", "search over shapes, conformers and spins, with the learned potential OrbMol-v2, 3 runs (4 to 22 atoms): 12 to 99 s each on 4 vCPUs (AMD EPYC, Intel Xeon).", "ωB97X-D3(BJ) relaxations and vibrations, and single points in four functionals, in PySCF, 2 runs (4 to 7 atoms): 14 to 70 s each on 4 vCPUs (AMD EPYC, Intel Xeon).", "search for a reaction's path, with the learned potential OrbMol-v2, 2 runs (29 atoms): 1,676 to 2,906 s each on 16 vCPUs (AMD EPYC).", "ωB97X-D3(BJ) single points along a path, and a saddle search from its top, in PySCF (29 atoms): 4,269 s on 8 vCPUs (AMD EPYC).", "ωB97X-V single points along a path, and a saddle search from its top, in PySCF (29 atoms): 11,673 s on 32 vCPUs (AMD EPYC).", "ωB97X-D3(BJ) relaxation of a complex, its vibrations, and single points in four functionals, in PySCF (29 atoms): 2,779 s on 8 vCPUs (AMD EPYC).", "ωB97X-D3(BJ) saddle search and vibrations, and single points in four functionals, in PySCF (29 atoms): 14,839 s on 8 vCPUs (AMD EPYC).", "CCSD(T) in a triple-zeta basis, and MP2 in that and a quadruple-zeta one, in PySCF, 2 runs (22 to 25 atoms): 2,992 to 7,161 s each on 32 vCPUs (Intel Xeon).", "CCSD(T) in a triple-zeta basis, and MP2 in that and a quadruple-zeta one, in PySCF, 2 runs (4 to 7 atoms): 5 to 24 s each on 4 vCPUs (AMD EPYC)."]}